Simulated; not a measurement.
{"formula": "NaGdP2S6", "space_group": "P-1", "property": "Bader charges", "method": {"name": "r²SCAN, with Bader's analysis of the density", "program": "our DFT code", "known_error": "In our tests on over 100 crystals, our DFT code's and VASP's mean charges of an element differed by 0.01 e in the median, and by about 0.3 e at most, in perchlorates, where our DFT code's match a calculation with all the electrons."}, "notes": ["Sites are numbered by element in the order of the structure's list, and are given only where an element's atoms differ by 0.05 e or more.", "A Bader charge is not an oxidation state: in a salt it's usually smaller, and in an alloy it also counts how the atoms share the space.", "Our own script averages the atoms' charges, and gives any maximum of the density on a bond between two like atoms of a non-metal or metalloid to those atoms.", "The remaining notes are on the crystal's structure and ground state.", "The gap in r²SCAN is typically 20 to 30% too narrow, by our tests.", "r²SCAN can choose the wrong magnetic order, or give one to a crystal that really has none."], "caution": "The crystal's structure or ground state is in some doubt; see the notes after the results.", "values": {"mean_charges_e": {"Na": 0.89, "Gd": 1.97, "P": 1.37, "S": -0.93}, "charges_of_unlike_sites_e": {"P1": 1.4, "P2": 1.34, "S1": -0.93, "S2": -0.97, "S3": -0.94, "S4": -0.9, "S5": -0.94, "S6": -0.92}, "mean_basin_volumes_Å3": {"Na": 10.4, "Gd": 16.8, "P": 10.6, "S": 30.3}}, "structure": {"cell": {"a": 6.966, "b": 7.205, "c": 9.188, "alpha": 87.2, "beta": 87.83, "gamma": 87.68}, "sites": [["Na", "2i", 0.0291, 0.1011, 0.2228], ["Gd", "2i", 0.4798, 0.6187, 0.2491], ["P", "2i", 0.1464, 0.5394, 0.5296], ["P", "2i", 0.4347, 0.8928, 0.9358], ["S", "2i", 0.1425, 0.5353, 0.7498], ["S", "2i", 0.1941, 0.7881, 0.4298], ["S", "2i", 0.2071, 0.8023, 0.0596], ["S", "2i", 0.3316, 0.3372, 0.4542], ["S", "2i", 0.3572, 0.3154, 0.0617], ["S", "2i", 0.3732, 0.0164, 0.7415]], "relaxed_in": "r²SCAN", "starting_structure": "a guess, made by putting other elements into another crystal's structure, and relaxing or resizing it with learned potentials"}, "ground_state": {"method": "r²SCAN", "program": "our DFT code", "energy_above_hull_meV_per_atom": 0, "magnetic_order": "ferromagnetic", "kind_of_order_is_decided_in_this_method": false}, "notes_on_the_results": {"notes": ["The remaining notes are on the crystal's structure and ground state.", "The magnetic order is undecided, since the lowest states are too close to rank with confidence."]}, "run_times": {"this_property": ["Our DFT code, r²SCAN single point with Bader charges (20 atoms, 96 k-points, spin-polarised): 2.4 min on 16 vCPUs (Intel Xeon)."]}}